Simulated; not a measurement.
{"material": "P6₃/mmc ZrNi₃(0001) on R-3c LaAlO₃(0001)", "family": "metals on semiconductors and insulators", "design": {"substrate": "LaAlO3", "film": "ZrNi3", "fit": 1}, "method": "One abrupt interface between two stoichiometric slabs in vacuum, at 0 K, with the film strained to the substrate. Indices are on the axes of each space group's standard setting. Each crystal was relaxed beforehand in r²SCAN+rVV10 in VASP. The learned potential PET-MAD ranked its faces and endings, and with D3 chose the arrangement, and but for magnetic metals and some other magnets set the film's thinning and inner displacements and each slab's far face, which DFT holds as they are. r²SCAN+rVV10 in our DFT code (PAW, 480 eV, dipole correction) relaxed up to 6 Å on each side of the interface, and the same atoms of each slab alone, for up to three pairs of endings. The values are those of the pair with the highest work of separation less the cost of its two cuts, which is the potential's less what the bare slabs gain in DFT. Band edges are those of the unstrained bulk crystals in HSE06, plus any spin–orbit shift from r²SCAN in VASP, lined up by the atoms' potentials in each slab's middle, and followed to the interface along any field there.", "check_against_measurements": {"summary": "The barriers were compared with published measurements on 249 pairs, whatever face was measured and with a pair's two barriers related by its measured gap, and were 0.45 eV off for electrons and 0.53 for holes (root mean square), with the largest misses on wide gaps. Their differences between two substrates under one metal beat predicting none, though for electrons only narrowly without the gaps of over 5 eV, but those between two metals on one substrate didn't: they were 0.44 eV off against 0.38, though 70% of those measured at 0.2 eV or more had the right sign. The works were compared with those of 62 pairs, mostly from liquid drops on ceramics or glass and then raised by 28% (the median by which the solid metals' calculated surface energies exceed their liquids' measured surface tensions), and were 0.76 J/m² too high on average, most of all on nitrides, SiC and diamond, and their differences were worse than predicting none (1.04 against 0.54 J/m²). The dipole is unchecked. Where two metals' barriers were calculated to differ by 0.65 eV or more, the measured difference was typically a third of that, so a ranking of metals is the calculation's, and may not hold in real contacts. The 25 electron barriers that were calculated at 0.6 eV or less, with 1.5 eV or more for holes, were 0.5 eV too low on average. About a fifth of the library was added after this comparison: most of its magnets, ordered alloys and semimetals, every crystal of over 24 atoms, and those with Pr, Nd or a noble gas. Eleven electron barriers with those metals, seven of them Cr's, were then 0.77 eV off, or 0.43 without Cr on BN, which was 2.2 eV too low. Three more were stopped unfinished.", "properties": {"electron barrier": {"bar": "missed, with an error in a change of substrate of 0.63 eV, against a bar of 0.40 and 1.31 for predicting no change", "least_change_taken_as_resolved": "0.65 eV"}, "hole barrier": {"bar": "missed, with an error in a change of substrate of 0.80 eV, against a bar of 0.40 and 1.71 for predicting no change", "least_change_taken_as_resolved": "0.8 eV"}}, "failed": {"a barrier's change between two metals on one substrate": "an error of 0.44 eV, against a bar of 0.40 and 0.38 for predicting no change", "work of separation": "an error in a change of 1.04 J/m², against a bar of 0.45 and 0.54 for predicting no change"}}, "known_limit": "Against measurements of liquid metals on crystals with a gap, this method's works of separation did worse than predicting no change. They are those of ideal, clean faces, and can be many times the measured ones, above all on diamond, SiC and nitrides.", "warnings": ["Nothing tests how far the two crystals would react in time, or whether this interface could be grown. Other faces, endings or oxygen contents can give very different values."], "caution": "Some of these results are doubtful; see the notes after them.", "substrate": {"formula": "LaAlO3", "space_group": "R-3c", "lattice_lengths_A": [5.35, 5.35, 13.066], "face": "(0001)", "cells_in_the_ending": 2, "outer_planes_before_relaxing": "LaO₃, Al₂ at 1.1 Å, La₂O₆ at 2.2 Å", "on_the_relaxed_bare_face": "each element's outermost atom lies at a depth of 0.0 Å for O, 0.2 Å for La and 1.4 Å for Al", "hse06_gap_eV": 5.24, "r2scan_rvv10_gap_without_spin_orbit_coupling_eV": 4.34, "spin_orbit_coupling_included": true, "bare_ionisation_energy_eV": 7.07, "bare_electron_affinity_eV": 1.82}, "film": {"formula": "ZrNi3", "space_group": "P6_3/mmc", "lattice_lengths_A": [5.248, 5.248, 4.263], "face": "(0001)", "cells_in_the_ending": 1, "outer_planes_before_relaxing": "ZrNi₃, ZrNi₃ at 2.1 Å", "on_the_relaxed_bare_face": "each element's outermost atom lies at a depth of 0.0 Å for Zr and 0.0 Å for Ni", "note": "The lattice lengths are the unstrained crystal's, and the bare levels the strained film's.", "bare_work_function_eV": 4.7}, "fit": "2 cells of ZrNi₃(0001) on 2 of LaAlO₃(0001), with [11-20] along [2-1-10], in 49.6 Å² and 138 atoms; the film is strained by +1.9% and +1.9% in the plane and −1.6% along its normal", "values": {"electron_barrier_eV": 0.63, "hole_barrier_eV": 4.62, "work_of_separation_J_per_m2": 1.6, "shortest_distance_across_A": 2.08, "interface_dipole_eV": 2.25}, "standard_errors": {}, "definitions": {"electron_barrier_eV": "The substrate's conduction edge less the Fermi level.", "hole_barrier_eV": "The Fermi level less the substrate's valence edge.", "work_of_separation_J_per_m2": "The energy to part the interface into two relaxed slabs, with the film still strained.", "shortest_distance_across_A": "The shortest distance between an atom of the substrate and one of the film.", "interface_dipole_eV": "How far joining raises the film's levels against the substrate's, from where a common vacuum level puts them."}, "search": ["the learned potential PET-MAD, with D3's dispersion, relaxed 32 placings, and has a work of separation of 1.79 J/m² for this one", "LaAlO₃(0001) is made neutral by a partly filled outer plane, and ends, before relaxing and in 2 cells of its face, in LaO₃, Al₂ at 1.1 Å, La₂O₆ at 2.2 Å", "ZrNi₃ ends, before relaxing and in one cell of its face, in ZrNi₃, ZrNi₃ at 2.1 Å"], "other_endings": [], "bonding": "shortest distance across 2.08 Å (Ni–O, the film's atom first); contacts within 1.17 times their covalent radii and 0.7 Å of both atoms' shortest: Ni–O 4.0 per nm² at 2.08–2.16 Å, Zr–O 4.0 per nm² at 2.11–2.17 Å, Ni–La 2.0 per nm² at 2.33 Å", "structure": {"cell_A": [[-2.675, 4.633, 0.0], [-8.024, -4.633, 0.0], [0.0, 0.0, 46.08]], "symbols": "La O O O Al Al La O O O La O O O Al Al La O O O La O O O Al Al La O O O La O O O Al Al La O O O La O O O Al Al La O O O La O O O Al Al La O O O La O O O Al Al La O O O La O O O Al Al La O O O La O O O Al Al O O La O Zr Ni Ni Ni Zr Ni Ni Ni Zr Ni Ni Ni Zr Ni Ni Ni Zr Ni Ni Ni Zr Ni Ni Ni Zr Ni Ni Ni Zr Ni Ni Ni Zr Ni Ni Ni Zr Ni Ni Ni Zr Ni Ni Ni Zr Ni Ni Ni", "substrate_atoms": 90, "positions_from_the_learned_potential_A": [[-5.33, -2.93, 7.19], [-9.3, -0.27, 7.49], [-6.59, -0.94, 7.35], [-5.95, 2.6, 6.92], [-5.38, 3.04, 8.46], [-8.06, -1.29, 8.37], [-10.66, -0.0, 9.34], [-4.15, -2.18, 9.39], [-6.78, -2.53, 9.32], [-7.77, -0.01, 9.6], [-5.39, -0.01, 9.43], [-9.33, -2.22, 9.35], [-4.11, 2.17, 9.32], [-2.52, -0.04, 9.26], [-5.38, -3.07, 10.51], [-2.65, 1.53, 10.32], [-2.63, -1.51, 11.6], [-9.31, 0.68, 11.59], [-6.61, 1.01, 11.61], [-5.56, -1.49, 11.51], [-8.07, -1.58, 11.56], [-3.94, 0.64, 11.5], [-1.3, 0.87, 11.54], [-2.8, 3.09, 11.5], [-8.02, -4.63, 12.62], [-5.36, 0.02, 12.63], [-5.35, -3.09, 13.72], [-1.41, -0.64, 13.72], [-4.09, -0.9, 13.72], [-5.2, 1.54, 13.72], [-2.67, 1.54, 13.72], [-6.76, -0.64, 13.72], [-9.44, -0.9, 13.72], [-7.87, -3.09, 13.72], [-2.67, -1.54, 14.81], [-8.02, -1.54, 14.81], [-2.67, 4.63, 15.9], [-6.61, 2.19, 15.9], [-3.94, 2.45, 15.9], [-2.83, -0.0, 15.9], [-5.35, -0.0, 15.9], [-1.26, 2.19, 15.9], [-6.61, -2.19, 15.9], [-8.17, -0.0, 15.9], [-5.35, -3.09, 16.99], [-2.67, 1.54, 16.99], [-2.67, -1.54, 18.08], [-6.76, -3.73, 18.08], [-1.41, 0.64, 18.08], [-2.52, 3.09, 18.08], [-8.02, -1.54, 18.08], [-4.09, 0.9, 18.08], [-6.76, 0.64, 18.08], [-5.2, -1.54, 18.08], [-0.0, -0.0, 19.17], [-5.35, -0.0, 19.17], [-5.35, -3.09, 20.25], [-3.94, 3.73, 20.25], [-9.29, -0.64, 20.25], [-8.17, -3.09, 20.25], [-2.67, 1.54, 20.25], [-6.61, -0.9, 20.25], [-3.94, -0.64, 20.25], [-5.5, 1.54, 20.25], [-5.34, 3.07, 21.32], [-8.02, -1.56, 21.35], [-7.97, -4.6, 22.38], [-4.06, -2.23, 22.49], [-6.72, -2.41, 22.42], [-7.9, -0.03, 22.51], [-5.39, -0.03, 22.33], [-9.4, -2.25, 22.42], [-4.09, 2.13, 22.39], [-2.52, -0.05, 22.49], [-5.39, -3.09, 23.65], [-2.66, 1.55, 23.46], [-5.34, 3.09, 24.49], [-9.44, 0.7, 24.59], [-6.66, 0.91, 24.75], [-5.52, -1.51, 24.66], [-8.05, -1.53, 24.66], [-3.97, 0.69, 24.6], [-1.28, 0.96, 24.69], [-2.87, 3.1, 24.43], [-2.71, 4.5, 25.61], [-5.38, -0.0, 25.5], [-1.49, -0.8, 26.59], [-4.76, 0.15, 27.11], [-2.75, 1.53, 26.65], [-9.46, -1.03, 26.57], [-6.64, -2.41, 39.14], [-1.29, 2.2, 39.16], [-7.96, -0.09, 39.15], [-2.64, 4.54, 39.15], [-9.31, -0.87, 37.1], [-6.64, -0.76, 37.12], [-8.07, -3.24, 37.12], [-7.88, 1.39, 37.12], [-6.64, -2.41, 35.03], [-1.29, 2.09, 35.02], [-7.86, -0.03, 35.02], [-0.07, -0.03, 35.02], [-9.32, -0.86, 32.93], [-6.63, -0.74, 32.94], [-8.1, -3.26, 32.94], [-7.85, 1.38, 32.94], [-6.64, -2.43, 30.88], [-9.28, -2.45, 30.88], [-7.87, -0.05, 30.83], [-2.75, 4.59, 30.77], [-9.24, -0.77, 28.63], [-6.68, -0.92, 28.79], [-7.95, -3.14, 28.74], [-8.0, 1.46, 28.81], [-3.96, 2.22, 39.14], [-6.64, 2.2, 39.16], [-2.61, -0.09, 39.15], [-5.32, -0.09, 39.15], [-3.96, -0.87, 37.1], [-3.96, 3.88, 37.12], [-5.4, 1.39, 37.12], [-2.53, 1.39, 37.12], [-3.96, 2.22, 35.03], [-6.64, 2.09, 35.02], [-2.52, -0.03, 35.02], [-5.42, -0.03, 35.02], [-3.96, -0.88, 32.94], [-3.96, 3.88, 32.93], [-5.39, 1.38, 32.94], [-2.53, 1.39, 32.93], [-3.99, 2.24, 30.85], [-6.62, 2.06, 30.84], [-2.52, -0.06, 30.85], [-5.38, -0.07, 30.83], [-3.99, -0.94, 28.81], [-4.0, 3.87, 28.63], [-5.44, 1.37, 28.76], [-2.42, 1.43, 29.0]], "relaxed_positions_A": [[-5.33, -2.93, 7.19], [-9.3, -0.27, 7.49], [-6.59, -0.94, 7.35], [-5.95, 2.6, 6.92], [-5.38, 3.04, 8.46], [-8.06, -1.29, 8.37], [-10.66, -0.0, 9.34], [-4.15, -2.18, 9.39], [-6.78, -2.53, 9.32], [-7.77, -0.01, 9.6], [-5.39, -0.01, 9.43], [-9.33, -2.22, 9.35], [-4.11, 2.17, 9.32], [-2.52, -0.04, 9.26], [-5.38, -3.07, 10.51], [-2.65, 1.53, 10.32], [-2.63, -1.51, 11.6], [-9.31, 0.68, 11.59], [-6.61, 1.01, 11.61], [-5.56, -1.49, 11.51], [-8.07, -1.58, 11.56], [-3.94, 0.64, 11.5], [-1.3, 0.87, 11.54], [-2.8, 3.09, 11.5], [-8.02, -4.63, 12.62], [-5.36, 0.02, 12.63], [-5.35, -3.09, 13.72], [-1.41, -0.64, 13.72], [-4.09, -0.9, 13.72], [-5.2, 1.54, 13.72], [-2.67, 1.54, 13.72], [-6.76, -0.64, 13.72], [-9.44, -0.9, 13.72], [-7.87, -3.09, 13.72], [-2.67, -1.54, 14.81], [-8.02, -1.54, 14.81], [-2.67, 4.63, 15.9], [-6.61, 2.19, 15.9], [-3.94, 2.45, 15.9], [-2.83, 0.0, 15.9], [-5.35, 0.0, 15.9], [-1.26, 2.19, 15.9], [-6.61, -2.19, 15.9], [-8.17, 0.0, 15.9], [-5.35, -3.09, 16.99], [-2.67, 1.54, 16.99], [-2.67, -1.54, 18.08], [-6.76, -3.73, 18.08], [-1.41, 0.64, 18.08], [-2.52, 3.09, 18.08], [-8.02, -1.54, 18.08], [-4.09, 0.9, 18.08], [-6.76, 0.64, 18.08], [-5.2, -1.54, 18.08], [0.0, 0.0, 19.17], [-5.35, 0.0, 19.17], [-5.35, -3.09, 20.25], [-3.94, 3.73, 20.25], [-9.29, -0.64, 20.25], [-8.17, -3.09, 20.25], [-2.67, 1.54, 20.25], [-6.61, -0.9, 20.25], [-3.94, -0.64, 20.25], [-5.5, 1.54, 20.25], [-5.34, 3.07, 21.35], [-8.02, -1.55, 21.36], [-7.98, -4.6, 22.43], [-4.07, -2.22, 22.47], [-6.71, -2.42, 22.41], [-7.88, -0.02, 22.49], [-5.39, -0.03, 22.38], [-9.41, -2.24, 22.41], [-4.08, 2.1, 22.37], [-2.49, -0.06, 22.5], [-5.38, -3.09, 23.64], [-2.66, 1.55, 23.48], [-5.34, 3.09, 24.56], [-9.42, 0.69, 24.56], [-6.63, 0.9, 24.72], [-5.5, -1.5, 24.64], [-8.05, -1.52, 24.7], [-3.96, 0.68, 24.61], [-1.27, 0.99, 24.7], [-2.88, 3.13, 24.41], [-2.7, 4.51, 25.63], [-5.36, -0.0, 25.52], [-1.5, -0.82, 26.58], [-4.75, 0.15, 27.11], [-2.73, 1.51, 26.73], [-9.46, -1.02, 26.57], [-6.66, -2.44, 39.17], [-1.31, 2.18, 39.19], [-7.99, -0.12, 39.18], [-2.66, 4.52, 39.18], [-9.34, -0.89, 37.13], [-6.66, -0.78, 37.15], [-8.1, -3.26, 37.15], [-7.9, 1.37, 37.15], [-6.66, -2.44, 35.06], [-1.31, 2.07, 35.05], [-7.89, -0.06, 35.05], [-0.09, -0.06, 35.05], [-9.34, -0.87, 32.96], [-6.66, -0.77, 32.97], [-8.13, -3.28, 32.95], [-7.87, 1.36, 32.96], [-6.66, -2.46, 30.93], [-9.3, -2.48, 30.89], [-7.88, -0.08, 30.86], [-2.78, 4.57, 30.78], [-9.24, -0.78, 28.65], [-6.69, -0.97, 28.86], [-7.95, -3.16, 28.76], [-8.03, 1.45, 28.84], [-3.99, 2.2, 39.17], [-6.66, 2.18, 39.19], [-2.64, -0.12, 39.18], [-5.34, -0.11, 39.18], [-3.99, -0.89, 37.13], [-3.99, 3.85, 37.15], [-5.42, 1.37, 37.15], [-2.55, 1.37, 37.15], [-3.99, 2.2, 35.06], [-6.66, 2.07, 35.05], [-2.54, -0.06, 35.05], [-5.44, -0.06, 35.05], [-3.98, -0.9, 32.98], [-3.99, 3.86, 32.95], [-5.42, 1.35, 32.96], [-2.56, 1.37, 32.95], [-4.03, 2.22, 30.89], [-6.64, 2.02, 30.85], [-2.57, -0.09, 30.87], [-5.38, -0.1, 30.86], [-4.03, -0.97, 28.82], [-3.99, 3.82, 28.65], [-5.48, 1.33, 28.76], [-2.43, 1.4, 29.03]], "largest_force_eV_per_A": 0.031}, "notes_on_the_results": {"warnings": ["LaAlO₃'s bare levels, and so the dipole, are those of its partly filled plane, and may be far from a real surface's. So may the line-up, where the crystals hardly bond.", "The joined cell has rearranged, moving an atom of O in LaAlO₃ by 1.5 Å, and another search could end elsewhere."]}, "run_times": ["structure search with the learned potential PET-MAD and D3 (138 atoms): 384 s on 16 vCPUs (AMD EPYC).", "r²SCAN+rVV10 potentials and edges of a bulk crystal in our DFT code (10 atoms): 9 s on 16 vCPUs (Intel Xeon).", "HSE06 band edges of a bulk crystal in our DFT code (10 atoms): 6 s on 16 vCPUs (AMD EPYC).", "r²SCAN+rVV10 relaxation of a slab in our DFT code, 3 runs (48 to 138 atoms): 82 to 616 s each on 16 vCPUs (AMD EPYC, Intel Xeon).", "r²SCAN+rVV10 single point of a slab in our DFT code, 3 runs (48 to 138 atoms): 66 to 707 s each on 16 vCPUs (AMD EPYC, Intel Xeon)."]}